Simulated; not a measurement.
{"formula": "FrCr3S5", "space_group": "C2/m", "property": "effective masses", "method": {"name": "r²SCAN without spin–orbit coupling or phonons, as the bare bands' conductivity masses, averaged over each edge's carriers at 300 K", "program": "The DFT code and BoltzTraP2 26.3.1", "known_error": "We have no test on magnets, whose masses depend strongly on the functional."}, "notes": ["A carrier's mass is the harmonic mean over directions.", "The distance to the next band is the least at one k-point, among the states within 0.1 eV of the edge.", "A density-of-states mass is that of one band with both spins which would hold as many carriers.", "The moments are held in their order, which a real crystal may have lost at 300 K. Another order, even of nearly the same energy, can halve or double a heavy mass.", "Coordinates of k are in the reciprocal axes of the conventional cell.", "The remaining notes are on the crystal's structure and ground state.", "Nearly all the compounds of Fr from which the hull is built are copies of like elements' compounds, so a missing competing phase is likelier than usual.", "r²SCAN can choose the wrong magnetic order, or give one to a crystal that really has none."], "caution": "Some of these results are doubtful; see the notes after them.", "values": {"electron_mass_mₑ": 1.6, "electron_masses_by_direction_mₑ": {"at 17° from the normal to the ab plane": 0.84, "along b": 2.1, "at 17° from a": 5.7}, "electron_density_of_states_mass_mₑ": 2.6, "effective_density_of_conduction_states_at_300_K_per_cm3": 1.1e+20, "conduction_bottom_at": "near k = (0.91, 0.17, −0.44)", "distance_to_the_next_conduction_band_of_its_spin_eV": 0.1, "distance_to_the_conduction_bottom_of_the_other_spin_eV": 0.07, "hole_mass_mₑ": 2.7, "hole_masses_by_direction_mₑ": {"at 10° from c": 1.6, "along b": 3.9, "at 10° from the normal to the bc plane": 4.0}, "hole_density_of_states_mass_mₑ": 2.8, "effective_density_of_valence_states_at_300_K_per_cm3": 1.2e+20, "valence_top_at": "near k = (0.07, 0.1, 0.47)", "distance_to_the_next_valence_band_of_its_spin_eV": 0.04, "distance_to_the_valence_top_of_the_other_spin_eV": 0.25}, "structure": {"cell": {"a": 20.104, "b": 3.578, "c": 12.267, "beta": 122.93}, "sites": [["Fr", "4i", 0.2463, 0, 0.3423], ["Cr", "2a", 0, 0, 0], ["Cr", "2c", 0, 0, 0.5], ["Cr", "4i", 0.336, 0, 0.109], ["Cr", "4i", 0.4919, 0, 0.7385], ["S", "4i", 0.0795, 0, 0.9009], ["S", "4i", 0.0813, 0, 0.4071], ["S", "4i", 0.2396, 0, 0.884], ["S", "4i", 0.426, 0, 0.8502], ["S", "4i", 0.4257, 0, 0.349]], "relaxed_in": "r²SCAN", "starting_structure": "a guess, made by putting other elements into another crystal's structure, with its cell estimated from like compounds, by learned potentials and a fit to DFT's volumes"}, "ground_state": {"method": "r²SCAN", "program": "dft", "energy_above_hull_meV_per_atom": 0, "magnetic_order": "ferrimagnetic"}, "notes_on_the_results": {"notes": ["HSE06 puts the valence top at zone-boundary point k = (1, 0, 0), so the holes' masses may differ from these.", "The remaining notes are on the crystal's structure and ground state.", "Without a U, the gap in r²SCAN of a compound with moments on an open d shell can be several times too narrow."]}, "run_times": {"this_property": ["r²SCAN single point with band energies, 6 runs (18 atoms, 135 k-points, spin-polarised): from 69 s (bands at 43 k-points) to 3.7 min (bands at 320 k-points) on 16 vCPUs, summing to 13 min.", "BoltzTraP2, band interpolation and Boltzmann transport (18 atoms, 15 bands, 544 irreducible k-points): 7 s on 4 vCPUs (AMD EPYC).", "Together these used 3.5 vCPU-hours."]}}